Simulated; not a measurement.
{"property": "migration barrier, by several methods", "host": "GaP", "host_structure": "zinc-blende", "defect": "interstitial Mo", "charge": 0, "unpaired_electrons": 0, "definition": "The highest point of the lowest path that was found on which the guest can travel without end in at least one direction, counted from the defect's lowest form (a form is a relaxed local minimum), at a fixed charge and spin. As for diffusion in equilibrium, the path needn't pass through that form, though a guest that starts there has to get out of it first. The guest may take a host atom's site while that atom stays beside it (within 3.3 Å for the lowest form, unless the path has a lower one, and about 4.7 Å on the way, or 0.3 Å more in the larger cell). It leaves out the energy to form the defect, and any trapping at others. That path is r²SCAN's, for travel in all three dimensions. A rough first look in r²SCAN tried the charges +4, +3, +2, +1 and 0, and set aside +4, for which it had no lowest form that held its carriers. This one was taken as the lowest of the rest over part of the gap. It needn't be the stable one at a given Fermi level.", "in_every_method": "The structures are r²SCAN's, in fixed supercells on the host's r²SCAN lattice, and the other methods' values are at those. A method shares the doubts of those that it builds on. There is no zero-point, thermal or spin–orbit term, and the two functionals have no added dispersion term. The values are for supercells with no spin polarisation, and a state with opposite moments on two parts of the defect can be lower.", "check_against_measurements": "The measured barriers were of guests and vacancies, mostly in silicon, all under 2.1 eV, and none of a halogen. RPA+ and CCSD(T) came no nearer than r²SCAN. The search can miss a lower form or path, which no later method would mend, and a measured barrier can include trapping or be along a harder direction.", "methods": [{"method": "r²SCAN", "program": "dft", "how": "Plane-wave PAW DFT, on the host's r²SCAN lattice, with the supercell fixed and all atoms free. Forms were relaxed from many starts and joined by climbing-image elastic bands, in r²SCAN at 420 eV, in 64 sites with 2×2×2 k-points. The search then went on from its low forms and hops in 216 sites with one mean-value k-point. In all it took 226 relaxations and 144 bands in r²SCAN. r²SCAN's barrier is from single points on the deciding structures, at 520 eV with 2×2×2 k-points. Those runs were made earlier, and aren't among the times below.", "known_error": "It missed 20 measured barriers in covalent semiconductors by 0.11 eV on average (at worst 0.75 too low).", "doubts": ["Some of these results are doubtful; see the notes after them."], "barrier_eV": 2.35, "notes_on_the_results": {"doubts": ["If the spin changes on the way, to 4 unpaired electrons, the barrier in r²SCAN could be as low as 1.72 eV. The crossing between the spins wasn't calculated.", "If the spin changes on the way, to 4 unpaired electrons, the barrier in HSE06 could be as low as 1.74 eV. The crossing between the spins wasn't calculated. That was in the earlier runs, in which HSE06 also relaxed the structures.", "If the spin changes on the way, to 2 unpaired electrons, the barrier in r²SCAN in the smaller cell could be as low as 2.10 eV. The crossing between the spins wasn't calculated."]}}, {"method": "HSE06", "program": "dft", "how": "r²SCAN's value, plus the change from r²SCAN to HSE06 in self-consistent single points, in 64 sites at 520 eV with 2×2×2 k-points.", "known_error": "It missed 20 measured barriers in covalent semiconductors by 0.14 eV on average (at worst 0.76 too low).", "barrier_eV": 2.45}, {"method": "RPA+ on r²SCAN's orbitals", "program": "dft", "how": "r²SCAN's value, plus the change from r²SCAN to exact exchange with random-phase correlation and a local short-range correction, evaluated once on r²SCAN's orbitals. That is for the whole cell of 64 sites at 500 eV, without the cores' correlation, at the one k-point (½, ½, 0).", "known_error": "It missed 19 measured barriers in covalent semiconductors by 0.11 eV on average (at worst 0.78 too low). Another k-point moved its change by up to 0.24 eV in a test with a small gap, and by 0.03 or less in four others.", "barrier_eV": 2.43, "each_run_with_its_scf": ["13.9 minutes on 32 vCPUs, with 21 GiB", "15.4 minutes on 32 vCPUs, with 21 GiB"]}, {"method": "RPA+ on HSE06's orbitals", "program": "dft", "how": "HSE06's value, plus the change from HSE06 to exact exchange with random-phase correlation and a local short-range correction, evaluated once on HSE06's orbitals. That is for the whole cell of 64 sites at 500 eV, without the cores' correlation, at the one k-point (½, ½, 0).", "known_error": "It missed 20 measured barriers in covalent semiconductors by 0.11 eV on average (at worst 0.77 too low). Other k-points moved its change by up to 0.05 eV in five hops in Si and Ge.", "barrier_eV": 2.45, "each_run_with_its_scf": ["13.5 minutes on 32 vCPUs, with 26 GiB", "17.3 minutes on 32 vCPUs, with 26 GiB"]}, {"method": "CCSD(T) embedded in RPA+", "program": "dft", "how": "The value in RPA+ on HSE06's orbitals, plus the change when coupled cluster with singles, doubles and perturbative triples replaces it for a region around the defect, in the same cell and at the same k-point. It keeps about 8 to 11 virtual natural orbitals for each occupied one, with an MP2 correction for more. The rest of the crystal stays in RPA+.", "known_error": "It missed 20 measured barriers in covalent semiconductors by 0.11 eV on average (at worst 0.73 too low). A larger region or more virtual orbitals moved it by up to 0.03 eV in five simple closed-shell hops.", "why_null": "It wasn't run, since a region of whole shells, with all the nearest neighbours of the atoms that change, would have over about 48 occupied orbitals, the limit that was set for these machines' memory.", "barrier_eV": null}], "structures": {"about": "r²SCAN's places in the smaller cell, in Å, of the atoms near the change, at the minimum and then at the saddle, where like atoms are paired by nearness. The saddle needn't lie beside the minimum, so the arrows needn't show a single hop, and an atom's periodic image may be nearer to the guest than the place that is shown.", "unit_cell_ang": [[5.451, 0.0, 0.0], [0.0, 5.451, 0.0], [0.0, 0.0, 5.451]], "supercell_ang": [[0.0, 0.0, 10.902], [10.902, 0.0, 0.0], [0.0, 10.902, 0.0]], "atoms": ["Mo 0.00 0.00 0.00 → 0.86 -0.27 -0.86", "Ga 1.45 1.45 -1.45 → 1.77 1.65 -1.77", "P 0.00 0.00 -2.73 → -0.19 -0.13 -2.93", "P 2.73 0.00 0.00 → 2.93 -0.13 0.19", "Ga 1.45 -1.46 1.46 → 1.38 -1.31 1.59", "Ga -1.46 -1.46 -1.45 → -1.59 -1.31 -1.39", "Ga -1.46 1.45 1.46 → -1.34 1.26 1.34", "P 0.00 -2.73 0.00 → 0.03 -2.59 -0.03", "P 0.00 2.73 0.00 → 0.07 2.50 -0.07", "P 0.00 0.00 2.73 → -0.04 0.01 2.86", "P -2.73 0.00 0.00 → -2.87 0.00 0.04"]}, "run_times": ["r²SCAN single point, in the DFT code, 2 runs (65 atoms): 20 to 21 s each on 16 vCPUs (AMD EPYC).", "HSE06 single point, in the DFT code, 2 runs (65 atoms): 149 to 190 s each on 16 vCPUs (AMD EPYC).", "RPA+ single point on r²SCAN's orbitals, in the DFT code, 2 runs (65 atoms): 833 to 925 s each on 32 vCPUs (AMD EPYC).", "RPA+ single point on HSE06's orbitals, in the DFT code, 2 runs (65 atoms): 810 to 1,039 s each on 32 vCPUs (AMD EPYC)."]}